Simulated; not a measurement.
{"material": "I4/mcm W₂B(001) on P-4m2 Ga₂AsP(001) [zincblende (100)]", "family": "metals on semiconductors and insulators", "design": {"substrate": "Ga2AsP", "film": "W2B", "fit": 1}, "method": "One abrupt interface between two stoichiometric slabs in vacuum, at 0 K, with the film strained to the substrate. Indices are on the axes of each space group's standard setting. Each crystal was relaxed beforehand in r²SCAN+rVV10 in VASP. The learned potential PET-MAD ranked its faces and endings, and with D3 chose the arrangement, and but for magnetic metals and some other magnets set the film's thinning and inner displacements and each slab's far face, which DFT holds as they are. r²SCAN+rVV10 in our DFT code (PAW, 480 eV, dipole correction) relaxed up to 6 Å on each side of the interface, and the same atoms of each slab alone, for up to three pairs of endings. The values are those of the pair with the highest work of separation less the cost of its two cuts, which is the potential's less what the bare slabs gain in DFT. Band edges are those of the unstrained bulk crystals in HSE06, plus any spin–orbit shift from r²SCAN in VASP, lined up by the atoms' potentials in each slab's middle, and followed to the interface along any field there.", "check_against_measurements": {"summary": "The barriers were compared with published measurements on 249 pairs, whatever face was measured and with a pair's two barriers related by its measured gap, and were 0.45 eV off for electrons and 0.53 for holes (root mean square), with the largest misses on wide gaps. Their differences between two substrates under one metal beat predicting none, though for electrons only narrowly without the gaps of over 5 eV, but those between two metals on one substrate didn't: they were 0.44 eV off against 0.38, though 70% of those measured at 0.2 eV or more had the right sign. The works were compared with those of 62 pairs, mostly from liquid drops on ceramics or glass and then raised by 28% (the median by which the solid metals' calculated surface energies exceed their liquids' measured surface tensions), and were 0.76 J/m² too high on average, most of all on nitrides, SiC and diamond, and their differences were worse than predicting none (1.04 against 0.54 J/m²). The dipole is unchecked. Where two metals' barriers were calculated to differ by 0.65 eV or more, the measured difference was typically a third of that, so a ranking of metals is the calculation's, and may not hold in real contacts. The 25 electron barriers that were calculated at 0.6 eV or less, with 1.5 eV or more for holes, were 0.5 eV too low on average. About a fifth of the library was added after this comparison: most of its magnets, ordered alloys and semimetals, every crystal of over 24 atoms, and those with Pr, Nd or a noble gas. Eleven electron barriers with those metals, seven of them Cr's, were then 0.77 eV off, or 0.43 without Cr on BN, which was 2.2 eV too low. Three more were stopped unfinished.", "properties": {"electron barrier": {"bar": "missed, with an error in a change of substrate of 0.63 eV, against a bar of 0.40 and 1.31 for predicting no change", "least_change_taken_as_resolved": "0.65 eV"}, "hole barrier": {"bar": "missed, with an error in a change of substrate of 0.80 eV, against a bar of 0.40 and 1.71 for predicting no change", "least_change_taken_as_resolved": "0.8 eV"}}, "failed": {"a barrier's change between two metals on one substrate": "an error of 0.44 eV, against a bar of 0.40 and 0.38 for predicting no change", "work of separation": "an error in a change of 1.04 J/m², against a bar of 0.45 and 0.54 for predicting no change"}}, "warnings": ["Under this face, Ga₂AsP's ordered cell has planes with unlike shares of As and P, where a random alloy's are alike. So its bare levels and the values belong to this ordering and ending, and needn't be the alloy's.", "Ga₂AsP is a small ordered cell, which stands for a crystal whose mixed atoms are usually disordered. Its gap and band edges may differ from a random one's by a few tenths of an eV.", "Nothing tests how far the two crystals would react in time, or whether this interface could be grown. Other faces, endings or oxygen contents can give very different values."], "caution": "Some of these results are doubtful; see the notes after them.", "substrate": {"formula": "Ga2AsP", "space_group": "P-4m2", "lattice_lengths_A": [3.912, 3.912, 5.561], "face": "(001)", "cells_in_the_ending": 2, "outer_planes_before_relaxing": "Ga, P₂ at 1.3 Å, Ga₂ at 2.7 Å", "on_the_relaxed_bare_face": "each element's outermost atom lies at a depth of 0.0 Å for Ga, 0.2 Å for P and 3.1 Å for As", "hse06_gap_eV": 1.76, "r2scan_rvv10_gap_without_spin_orbit_coupling_eV": 1.45, "spin_orbit_coupling_included": true, "bare_ionisation_energy_eV": 5.09, "bare_electron_affinity_eV": 3.33}, "film": {"formula": "W2B", "space_group": "I4/mcm", "lattice_lengths_A": [5.542, 5.542, 4.753], "face": "(001)", "cells_in_the_ending": 1, "outer_planes_before_relaxing": "W₄, B₂ at 1.2 Å, W₄ at 2.4 Å", "on_the_relaxed_bare_face": "each element's outermost atom lies at a depth of 0.0 Å for W and 0.8 Å for B", "note": "The lattice lengths are the unstrained crystal's, and the bare levels the strained film's.", "bare_work_function_eV": 5.16}, "fit": "1 cell of W₂B(001) on 2 of Ga₂AsP(001), with [100] along [110], in 30.6 Å² and 62 atoms; the film is strained by −0.2% and −0.2% in the plane and +0.5% along its normal", "values": {"electron_barrier_eV": 1.11, "hole_barrier_eV": 0.65, "work_of_separation_J_per_m2": 3.16, "shortest_distance_across_A": 2.37, "interface_dipole_eV": 0.73}, "standard_errors": {}, "definitions": {"electron_barrier_eV": "The substrate's conduction edge less the Fermi level.", "hole_barrier_eV": "The Fermi level less the substrate's valence edge.", "work_of_separation_J_per_m2": "The energy to part the interface into two relaxed slabs, with the film still strained.", "shortest_distance_across_A": "The shortest distance between an atom of the substrate and one of the film.", "interface_dipole_eV": "How far joining raises the film's levels against the substrate's, from where a common vacuum level puts them."}, "search": ["the learned potential PET-MAD, with D3's dispersion, relaxed 48 placings of 6 pairs of endings, and has a work of separation of 3.24 J/m² for this one", "Ga₂AsP(001) is made neutral by a partly filled outer plane, and ends, before relaxing and in 2 cells of its face, in Ga, P₂ at 1.3 Å, Ga₂ at 2.7 Å", "W₂B ends, before relaxing and in one cell of its face, in W₄, B₂ at 1.2 Å, W₄ at 2.4 Å", "Ga₂AsP's indices are on its ordered cell's axes, and its (001) is the (100) face of its parent zincblende"], "other_endings": ["in the same DFT with Ga₂AsP ending in Ga, As₂ at 1.4 Å, Ga₂ at 2.9 Å and W₂B ending in B, W₄ at 1.2 Å, B₂ at 2.4 Å (the cut goes through a plane of B₂, and leaves it partly filled, with B), which ranks 0.63 J/m² behind: electron barrier 1.28 eV, hole barrier 0.48 eV, dipole +0.68 eV and work of separation 2.60 J/m², with a bare ionisation energy of 4.93 eV for Ga₂AsP, a bare work function of 5.14 eV for W₂B and B–As nearest across (its joined cell's furthest atom, of As, moved 2.06 Å; less sure, for a rearranged joined cell)", "in the same DFT with Ga₂AsP ending in Ga, As₂ at 1.4 Å, Ga₂ at 2.9 Å, which ranks 0.63 J/m² behind: electron barrier 0.76 eV, hole barrier 1.00 eV, dipole +1.22 eV and work of separation 2.52 J/m², with a bare ionisation energy of 4.93 eV for Ga₂AsP and W–As nearest across (its joined cell's furthest atom, of Ga, moved 1.24 Å; less sure, for a rearranged joined cell)"], "bonding": "shortest distance across 2.37 Å (W–P, the film's atom first); contacts within 1.17 times their covalent radii and 0.7 Å of both atoms' shortest: W–P 19.6 per nm² at 2.37–2.90 Å, W–Ga 16.3 per nm² at 2.62–3.16 Å", "structure": {"cell_A": [[3.912, 3.912, 0.0], [-3.912, 3.912, 0.0], [0.0, 0.0, 46.08]], "symbols": "Ga As As Ga Ga P P Ga Ga As As Ga Ga P P Ga Ga As As Ga Ga P P Ga Ga As As Ga Ga P P Ga B B W W W W B B W W W W B B W W W W B B W W W W B B W W W W", "substrate_atoms": 32, "positions_from_the_learned_potential_A": [[-1.96, 3.92, 7.07], [3.59, 3.92, 7.19], [0.32, 3.92, 7.19], [0.0, 5.87, 8.72], [-0.0, 1.96, 8.71], [-1.96, 5.86, 10.09], [-1.95, 1.96, 10.09], [1.96, 3.91, 11.42], [-1.96, 3.91, 11.42], [0.0, 0.0, 12.86], [0.0, 3.91, 12.86], [0.0, 5.87, 14.3], [0.0, 1.96, 14.3], [1.96, 1.96, 15.64], [1.96, 5.87, 15.64], [1.96, 3.91, 16.98], [-1.96, 3.91, 16.98], [0.0, 0.0, 18.42], [0.0, 3.91, 18.42], [0.0, 5.87, 19.86], [0.0, 1.96, 19.86], [1.96, 1.96, 21.2], [1.96, 5.87, 21.2], [1.94, 3.91, 22.56], [-1.96, 3.92, 22.53], [0.02, 7.72, 23.99], [-0.04, 4.03, 23.98], [0.07, 5.89, 25.68], [0.05, 1.95, 25.16], [-1.59, 4.24, 27.02], [2.24, 5.58, 26.79], [1.58, 2.68, 26.89], [1.45, 6.32, 39.01], [1.45, 2.41, 38.99], [-0.51, 5.71, 38.27], [-0.5, 3.01, 38.27], [2.06, 4.36, 38.27], [-3.07, 4.37, 38.27], [1.45, 2.4, 37.01], [1.45, 6.32, 37.12], [-0.54, 1.79, 35.91], [-0.47, 6.93, 35.91], [-1.85, 4.33, 35.91], [0.83, 4.39, 35.91], [1.45, 6.32, 34.56], [1.45, 2.4, 34.82], [-0.54, 5.68, 33.53], [-0.47, 3.04, 33.53], [2.09, 4.32, 33.53], [-3.09, 4.4, 33.53], [1.45, 2.4, 32.23], [1.45, 6.32, 32.46], [-0.54, 1.77, 31.16], [-0.47, 6.94, 31.15], [-1.82, 4.33, 31.13], [0.81, 4.39, 31.16], [1.46, 6.32, 29.91], [1.46, 2.4, 30.05], [-0.47, 5.77, 28.76], [-0.48, 2.97, 28.76], [2.07, 4.35, 28.82], [-3.08, 4.39, 28.86]], "relaxed_positions_A": [[-1.96, 3.92, 7.07], [3.59, 3.92, 7.19], [0.32, 3.92, 7.19], [0.0, 5.87, 8.72], [-0.0, 1.96, 8.71], [-1.96, 5.86, 10.09], [-1.95, 1.96, 10.09], [1.96, 3.91, 11.42], [-1.96, 3.91, 11.42], [0.0, 0.0, 12.86], [0.0, 3.91, 12.86], [0.0, 5.87, 14.3], [0.0, 1.96, 14.3], [1.96, 1.96, 15.64], [1.96, 5.87, 15.64], [1.96, 3.91, 16.98], [-1.96, 3.91, 16.98], [0.0, 0.0, 18.42], [0.0, 3.91, 18.42], [0.0, 5.87, 19.86], [0.0, 1.96, 19.86], [1.96, 1.96, 21.2], [1.96, 5.87, 21.2], [1.96, 3.91, 22.56], [-1.96, 3.92, 22.52], [0.02, 7.75, 24.0], [-0.03, 3.98, 23.96], [-0.14, 5.86, 25.59], [0.01, 1.96, 25.29], [-1.47, 4.0, 27.01], [1.98, 5.49, 26.89], [1.69, 2.51, 26.96], [1.66, 6.18, 39.05], [1.66, 2.27, 39.03], [-0.3, 5.57, 38.32], [-0.29, 2.88, 38.32], [2.27, 4.22, 38.32], [-2.86, 4.23, 38.32], [1.66, 2.27, 37.06], [1.66, 6.18, 37.16], [-0.32, 1.65, 35.95], [-0.26, 6.8, 35.95], [-1.64, 4.2, 35.96], [1.05, 4.26, 35.95], [1.66, 6.18, 34.6], [1.66, 2.27, 34.87], [-0.34, 5.55, 33.58], [-0.25, 2.9, 33.57], [2.29, 4.18, 33.56], [-2.87, 4.27, 33.57], [1.67, 2.26, 32.26], [1.66, 6.18, 32.5], [-0.34, 1.64, 31.2], [-0.25, 6.79, 31.19], [-1.61, 4.18, 31.18], [1.04, 4.25, 31.17], [1.65, 6.2, 29.92], [1.69, 2.27, 30.08], [-0.26, 5.62, 28.73], [-0.27, 2.81, 28.79], [2.29, 4.21, 28.85], [-2.88, 4.3, 28.9]], "largest_force_eV_per_A": 0.051}, "notes_on_the_results": {"known_limit": "Against measurements of liquid metals on crystals with a gap, this method's works of separation did worse than predicting no change. They are those of ideal, clean faces, and can be many times the measured ones, above all on diamond, SiC and nitrides. ", "warnings": ["Ga₂AsP's bare levels, and so the dipole, are those of its partly filled plane, and may be far from a real surface's. So may the line-up, where the crystals hardly bond.", "The joined cell has rearranged, moving an atom of P in Ga₂AsP by 2.0 Å, and another search could end elsewhere."]}, "run_times": ["structure search with the learned potential PET-MAD and D3 (62 atoms): 256 s on 16 vCPUs (AMD EPYC).", "r²SCAN+rVV10 potentials and edges of a bulk crystal in our DFT code (4 atoms): 7 s on 16 vCPUs (Intel Xeon).", "HSE06 band edges of a bulk crystal in our DFT code (4 atoms): 6 s on 16 vCPUs (AMD EPYC).", "r²SCAN+rVV10 relaxation of a slab in our DFT code, 7 runs (30 to 62 atoms): 44 to 406 s each on 16 vCPUs (AMD EPYC, Intel Xeon).", "r²SCAN+rVV10 single point of a slab in our DFT code, 7 runs (30 to 62 atoms): 29 to 171 s each on 16 vCPUs (AMD EPYC, Intel Xeon)."]}